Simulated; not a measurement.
{"formula": "YRhPd4", "space_group": "Cmmm", "property": "plasma frequency and Fermi velocity", "method": {"name": "r²SCAN", "program": "The DFT code and BoltzTraP2 26.3.1", "known_error": "In our tests on 28 metals, its plasma frequencies missed the measured ones by 13% in the median and were mostly too high, most of all in the magnets Fe and FeSn, at 1.7 and 2.6 times the measured."}, "notes": ["BoltzTraP2 interpolated the bands from 2248 irreducible k-points. The sums over the Fermi surface are at 300 K, without spin–orbit coupling. The plasma frequency is Drude's, unscreened. All electrons are taken to have one mean free path λ, which isn't calculated. Correlations that make electrons heavier are left out."], "values": {"plasma_frequency_eV": 4.95, "rms_fermi_velocity_1e5_m_per_s": 4.57, "resistivity_times_mean_free_path_1e-16_ohm_m2": 10.1, "lowest_plasma_frequency_eV": 3.96, "highest_plasma_frequency_eV": 5.64, "resistivity_times_mean_free_path_along_best_axis_1e-16_ohm_m2": 7.45, "resistivity_times_mean_free_path_along_worst_axis_1e-16_ohm_m2": 15.1}, "structure": {"cell": {"a": 5.257, "b": 8.996, "c": 4.427}, "sites": [["Y", "2a", 0, 0, 0], ["Pd", "4f", 0.25, 0.25, 0.5], ["Pd", "4i", 0, 0.3377, 0], ["Rh", "2c", 0.5, 0, 0.5]], "relaxed_in": "r²SCAN", "starting_structure": "a guess, made by putting other elements into a known structure and scaling its cell"}, "ground_state": {"method": "r²SCAN", "program": "dft", "energy_above_hull_meV_per_atom": 130, "magnetic_order": "none"}, "notes_on_the_results": {"notes": ["The plasma frequency is 5.64 eV along c, 5.11 along b and 3.96 along a, with a root mean square of 4.95. On their own k-mesh, these sums have 0.78 states per eV and atom at the Fermi level.", "The resistivity times λ is 7.45 × 10⁻¹⁶ Ω m² along c, 10.3 along b and 15.1 along a, with a harmonic mean of 10.1."]}, "run_times": {"this_property": ["r²SCAN single point with band energies (6 atoms, 504 k-points, bands at 135 k-points): 40 s on 4 vCPUs (AMD EPYC).", "r²SCAN single point with band energies, 7 runs (6 atoms, 504 k-points): from 6 s to 13 s (both of those: bands at 320 k-points) on 16 vCPUs, summing to 67 s.", "BoltzTraP2, band interpolation and Boltzmann transport, 4 runs (6 atoms, 6 bands): from 9 s (872 irreducible k-points) to 29 s (2,248 irreducible k-points) on 4 vCPUs (Intel Xeon), summing to 60 s.", "Together these used 25 vCPU-minutes."]}}